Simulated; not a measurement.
{"series": "Thermal ALD from MoO2I2 and HCOOH", "what_changes": "the film or its face", "about": "These values are gathered from the members' own records, and the series may have further members that aren't given here. A pair of members is compared in the methods that have both. The methods disagree on it if two put it in opposite orders, each by more than any stated margin, and it's otherwise too close to tell if one is within that margin. Signs are counted likewise. A percentage is null where the mean size is within the margin. Agreement between methods doesn't show that they're right.", "quantities": [{"quantity": "the lowest temperature at which the precursor by itself goes on depositing its metal, or a carbide, nitride, oxide or phosphide of it, in K", "methods_and_checks": ["Our own mean-field simulations of thermal ALD on one face of the film, every 25 °C from 50 to 650 °C, with rate constants from plane-wave DFT: rev-vdW-DF2's structures and vibrations, and each functional's single points. Doses are 10 Pa of the precursor for 2 s and 100 Pa of each co-reactant for 10 s. optB88-vdW is close kin to rev-vdW-DF2, and RPBE has no dispersion, which can give a molecule a false barrier to landing. The model has only the film's own surface and buries free carbon only where a quantity says so, so it can miss the decomposition that ends a real window. It assumes that by-products never return, so that an uphill cycle can run, that a dose of Si or B limits itself, and that just one layer of a compound film can react in a cycle, and mixes freely. It also assumes that H and a co-reactant's own species don't crowd the precursor's, though in DFT's layers they do. Many windows rest on that, so a note gives rev-vdW-DF2's value with shared crowding where it differs. Each cycle has its own list of steps, whose choice can change a carbon-bearing precursor's growth hundreds of times, and decide whether there is any. A full layer can jam, since a step's products need their whole size in it, which can give a false lack of growth. Growth can be very sensitive to those sizes: making one residue 7% smaller cut one cycle's a hundredfold, and giving fragments that differ only in H their own sizes, in place of one, moved some onsets by over 200 K, in several functionals alike. Growth counts as the film's where it's near its composition, the precursor doesn't go on depositing with its residues, and no one foreign solid stays favoured, with over one atom a nm² of its foreign elements on the face, through all the doses (in unlimited growth, the precursor's) of the last cycle, or of most of the last ones where they swing. One usually is after some dose, so a real film may be impure. Growth doesn't count as self-limited where a longer dose of the precursor, or of a co-reactant with Al or Zn, was found to raise the deposit steeply, to several layers. All four functionals put every checked deposition from a halide, a carbonyl or RuO4 too far uphill, by about half of its enthalpy's mean size, so a lack of growth, or etching, may be false even where they agree. This model missed our pass mark against published processes (70% of each outcome right, and temperatures within 50 K, better than guessing their median and 75% in order). So did an earlier version, whose cases guided its changes. It ran at its own doses, on flat faces, and is fitted to no case, but wasn't built blind to any. Growth counted, self-limited or not, at any temperature that the paper tried, unless one foreign solid stayed favoured. The figures are rev-vdW-DF2's. Its new cases are too few for a pass. Of 6 processes that grew the metal, it grew it in 3, but all of those are just old cases with one more dose. In 6 that grew an oxide or a nitride, it grew no metal, but nothing else either. For 7 precursors, its temperatures of decomposition were a mean 219 K from the published ones (42% of the absolute temperature; +162 K with its sign), or 120 K (23%; +40 K) if their carbon can become graphite, against 85 K for guessing their median. Many of the published ones are only upper bounds, and one is disputed. On the old cases, which are no test of the changes, it grew the metal in 19 of the 24 that did (RPBE in 4, and rev-vdW-DF2 in 2 if every adsorbate crowds every other), and wrongly in 3 of the 11 that didn't. It was off by 78 K (16%; +58 K) in 18 lowest reported temperatures of growth, against 47 K for guessing, and by 267 K (50%; +255 K) in 8 of decomposition, or 126 K (24%; +37 K) with graphite, against 86 K. Temperatures outside 50 to 650 °C count as those ends, and without graphite 9 of the 15 precursors didn't decompose below 650 °C. Most of the processes that grew the metal burn the ligands of Ru, Rh or Ir, and none confirms the model's growth from a chloride, or of a silicide or an aluminide. The model also missed our pass mark on published processes for Co, Cu, Ni, Pt, W and four nitrides, with no silicide or aluminide among them. They were listed beforehand, but the model was then changed after runs on closely related cycles, and a few weren't calculated. In rev-vdW-DF2 it grew the metal in 13 of 15 that did (7 if every adsorbate crowds every other, and 4 in RPBE), though two of those were only a Cu precursor's own decomposition. The count stayed at 13 until more of nitrogen's steps were added, which made it 14, but that came after these results had been seen, so the gain is no test. It grew the metal in just 2 of 12 more that had been set aside as poorer tests. It grew a conducting nitride in 2 of 10 that did, and only from 450 °C. Of 28 that gave an oxide, another nitride or nothing, it wrongly grew the conductor in 11 (4 with that crowding), and nothing in 14. With O₂ or O₃ as the only co-reactant, all 12 processes of Co, Cu, Ni and W really gave oxides, but it gave the metal in 7. It was off by a mean 122 K (23% of the absolute temperature; +89 K with its sign) in 11 lowest reported temperatures of growth, most of all on the nitrides, against 79 K for guessing their median. In 11 temperatures of decomposition, many only bounds and none on Cu or Ni, it was off by 264 K (51%; +264 K), or 135 K (26%; +84 K) with graphite, against 66 K. Those figures count as 650 °C the 2 that didn't grow below that, and the 7 that didn't decompose (1 with graphite)."], "members": [{"member": "Mo(110)", "note": "None up to 923 K in rev-vdW-DF2, r²SCAN+rVV10, optB88-vdW and RPBE. In rev-vdW-DF2 MoO2I2's dose is over 10,000 times its vapour pressure at 50 to 75 °C, so it would probably just condense there. The model doesn't let it, so any growth there may be false. Near or below the simulated amounts of O*, DFT's layers rebuild the face or react, so their saturation is unsure, and a real face may go on reacting."}, {"member": "Mo(111)", "note": "None up to 923 K in RPBE. MoO2I or MoO3 leaves as fast as its vapour pressure in the model allows at 550 and 650 °C in rev-vdW-DF2; 550 to 650 °C in optB88-vdW. That rate is an upper bound, and the pressure can be several powers of ten off, so any etching, onset or end of growth there is unsure. In rev-vdW-DF2 MoO2I2's dose is over 10,000 times its vapour pressure at 50 to 75 °C, so it would probably just condense there. The model doesn't let it, so any growth there may be false. In rev-vdW-DF2 at 250 to 650 °C the cycles leave over 1.5 units of adsorbed oxide on each nm². Its crowding is from DFT's layers, which from 5 or 6 units a nm² are two storeys of linked oxide, so a real face may go on oxidising. Those curves are unsure among O*, and any oxyhalides keep their footprints. ", "rev-vdW-DF2": 523.0, "r²SCAN+rVV10": 573.0, "optB88-vdW": 498.0}, {"member": "Mo(321)", "note": "None up to 923 K in r²SCAN+rVV10 and RPBE. In RPBE it may lie at a temperature above 673 K whose equations couldn't be integrated. In the model all sites are alike, and each fragment and top has the best place that was found, so on this face every site can act as the step's edge, and the terraces have no paths of their own. MoO3 leaves as fast as its vapour pressure in the model allows at 650 °C in rev-vdW-DF2. That rate is an upper bound, and the pressure can be several powers of ten off, so any etching, onset or end of growth there is unsure. In rev-vdW-DF2 MoO2I2's dose is over 10,000 times its vapour pressure at 50 to 75 °C, so it would probably just condense there. The model doesn't let it, so any growth there may be false. Near or below the simulated amounts of O*, DFT's layers rebuild the face or react, so their saturation is unsure, and a real face may go on reacting.", "rev-vdW-DF2": 523.0, "optB88-vdW": 523.0}], "agreement": {"margin": 25.0, "all methods": {"on_each_member's_sign": {"agree": 2, "disagree": 0}, "on_each_pair's_order": {"agree": 0, "disagree": 0, "too_close_to_tell": 1}}, "optB88-vdW against rev-vdW-DF2": {"on_each_member's_sign": {"agree": 2, "disagree": 0}, "on_each_pair's_order": {"agree": 0, "disagree": 0, "too_close_to_tell": 1}, "mean_difference": -12.5, "mean_absolute_difference_as_percent_of_the_mean_size": 2.4, "mean_absolute_difference_in_changes_between_members_as_percent_of_their_mean_size": null}}}, {"quantity": "the width of the film's window of self-limited growth up to 400 °C, in K (25 for each temperature in it)", "methods_and_checks": ["Our own mean-field simulations of thermal ALD on one face of the film, every 25 °C from 50 to 650 °C, with rate constants from plane-wave DFT: rev-vdW-DF2's structures and vibrations, and each functional's single points. Doses are 10 Pa of the precursor for 2 s and 100 Pa of each co-reactant for 10 s. optB88-vdW is close kin to rev-vdW-DF2, and RPBE has no dispersion, which can give a molecule a false barrier to landing. The model has only the film's own surface and buries free carbon only where a quantity says so, so it can miss the decomposition that ends a real window. It assumes that by-products never return, so that an uphill cycle can run, that a dose of Si or B limits itself, and that just one layer of a compound film can react in a cycle, and mixes freely. It also assumes that H and a co-reactant's own species don't crowd the precursor's, though in DFT's layers they do. Many windows rest on that, so a note gives rev-vdW-DF2's value with shared crowding where it differs. Each cycle has its own list of steps, whose choice can change a carbon-bearing precursor's growth hundreds of times, and decide whether there is any. A full layer can jam, since a step's products need their whole size in it, which can give a false lack of growth. Growth can be very sensitive to those sizes: making one residue 7% smaller cut one cycle's a hundredfold, and giving fragments that differ only in H their own sizes, in place of one, moved some onsets by over 200 K, in several functionals alike. Growth counts as the film's where it's near its composition, the precursor doesn't go on depositing with its residues, and no one foreign solid stays favoured, with over one atom a nm² of its foreign elements on the face, through all the doses (in unlimited growth, the precursor's) of the last cycle, or of most of the last ones where they swing. One usually is after some dose, so a real film may be impure. Growth doesn't count as self-limited where a longer dose of the precursor, or of a co-reactant with Al or Zn, was found to raise the deposit steeply, to several layers. All four functionals put every checked deposition from a halide, a carbonyl or RuO4 too far uphill, by about half of its enthalpy's mean size, so a lack of growth, or etching, may be false even where they agree. This model missed our pass mark against published processes (70% of each outcome right, and temperatures within 50 K, better than guessing their median and 75% in order). So did an earlier version, whose cases guided its changes. It ran at its own doses, on flat faces, and is fitted to no case, but wasn't built blind to any. Growth counted, self-limited or not, at any temperature that the paper tried, unless one foreign solid stayed favoured. The figures are rev-vdW-DF2's. Its new cases are too few for a pass. Of 6 processes that grew the metal, it grew it in 3, but all of those are just old cases with one more dose. In 6 that grew an oxide or a nitride, it grew no metal, but nothing else either. For 7 precursors, its temperatures of decomposition were a mean 219 K from the published ones (42% of the absolute temperature; +162 K with its sign), or 120 K (23%; +40 K) if their carbon can become graphite, against 85 K for guessing their median. Many of the published ones are only upper bounds, and one is disputed. On the old cases, which are no test of the changes, it grew the metal in 19 of the 24 that did (RPBE in 4, and rev-vdW-DF2 in 2 if every adsorbate crowds every other), and wrongly in 3 of the 11 that didn't. It was off by 78 K (16%; +58 K) in 18 lowest reported temperatures of growth, against 47 K for guessing, and by 267 K (50%; +255 K) in 8 of decomposition, or 126 K (24%; +37 K) with graphite, against 86 K. Temperatures outside 50 to 650 °C count as those ends, and without graphite 9 of the 15 precursors didn't decompose below 650 °C. Most of the processes that grew the metal burn the ligands of Ru, Rh or Ir, and none confirms the model's growth from a chloride, or of a silicide or an aluminide. The model also missed our pass mark on published processes for Co, Cu, Ni, Pt, W and four nitrides, with no silicide or aluminide among them. They were listed beforehand, but the model was then changed after runs on closely related cycles, and a few weren't calculated. In rev-vdW-DF2 it grew the metal in 13 of 15 that did (7 if every adsorbate crowds every other, and 4 in RPBE), though two of those were only a Cu precursor's own decomposition. The count stayed at 13 until more of nitrogen's steps were added, which made it 14, but that came after these results had been seen, so the gain is no test. It grew the metal in just 2 of 12 more that had been set aside as poorer tests. It grew a conducting nitride in 2 of 10 that did, and only from 450 °C. Of 28 that gave an oxide, another nitride or nothing, it wrongly grew the conductor in 11 (4 with that crowding), and nothing in 14. With O₂ or O₃ as the only co-reactant, all 12 processes of Co, Cu, Ni and W really gave oxides, but it gave the metal in 7. It was off by a mean 122 K (23% of the absolute temperature; +89 K with its sign) in 11 lowest reported temperatures of growth, most of all on the nitrides, against 79 K for guessing their median. In 11 temperatures of decomposition, many only bounds and none on Cu or Ni, it was off by 264 K (51%; +264 K), or 135 K (26%; +84 K) with graphite, against 66 K. Those figures count as 650 °C the 2 that didn't grow below that, and the 7 that didn't decompose (1 with graphite)."], "members": [{"member": "Mo(110)", "note": "In rev-vdW-DF2 MoO2I2's dose is over 10,000 times its vapour pressure at 50 to 75 °C, so it would probably just condense there. The model doesn't let it, so any growth there may be false. Near or below the simulated amounts of O*, DFT's layers rebuild the face or react, so their saturation is unsure, and a real face may go on reacting.", "rev-vdW-DF2": 0.0, "r²SCAN+rVV10": 0.0, "optB88-vdW": 0.0, "RPBE": 0.0}, {"member": "Mo(111)", "note": "MoO2I or MoO3 leaves as fast as its vapour pressure in the model allows at 550 and 625 to 650 °C in rev-vdW-DF2; 550 to 650 °C in optB88-vdW. That rate is an upper bound, and the pressure can be several powers of ten off, so any etching, onset or end of growth there is unsure. In rev-vdW-DF2 MoO2I2's dose is over 10,000 times its vapour pressure at 50 to 75 °C, so it would probably just condense there. The model doesn't let it, so any growth there may be false. In rev-vdW-DF2 at 250 to 650 °C the cycles leave over 1.5 units of adsorbed oxide on each nm². Its crowding is from DFT's layers, which from 5 or 6 units a nm² are two storeys of linked oxide, so a real face may go on oxidising. Those curves are unsure among O*, and any oxyhalides keep their footprints. ", "rev-vdW-DF2": 0.0, "r²SCAN+rVV10": 0.0, "optB88-vdW": 0.0, "RPBE": 0.0}, {"member": "Mo(321)", "note": "In the model all sites are alike, and each fragment and top has the best place that was found, so on this face every site can act as the step's edge, and the terraces have no paths of their own. MoO3 leaves as fast as its vapour pressure in the model allows at 650 °C in rev-vdW-DF2. That rate is an upper bound, and the pressure can be several powers of ten off, so any etching, onset or end of growth there is unsure. In rev-vdW-DF2 MoO2I2's dose is over 10,000 times its vapour pressure at 50 to 75 °C, so it would probably just condense there. The model doesn't let it, so any growth there may be false. Near or below the simulated amounts of O*, DFT's layers rebuild the face or react, so their saturation is unsure, and a real face may go on reacting.", "rev-vdW-DF2": 0.0, "r²SCAN+rVV10": 0.0, "optB88-vdW": 0.0, "RPBE": 0.0}], "agreement": {"margin": 25.0, "all methods but RPBE": {"on_each_member's_sign": {"agree": 0, "disagree": 0, "too_close_to_tell": 3}, "on_each_pair's_order": {"agree": 0, "disagree": 0, "too_close_to_tell": 3}}, "all methods": {"on_each_member's_sign": {"agree": 0, "disagree": 0, "too_close_to_tell": 3}, "on_each_pair's_order": {"agree": 0, "disagree": 0, "too_close_to_tell": 3}}, "r²SCAN+rVV10 against rev-vdW-DF2": {"on_each_member's_sign": {"agree": 0, "disagree": 0, "too_close_to_tell": 3}, "on_each_pair's_order": {"agree": 0, "disagree": 0, "too_close_to_tell": 3}, "mean_difference": 0.0, "mean_absolute_difference_as_percent_of_the_mean_size": null, "mean_absolute_difference_in_changes_between_members_as_percent_of_their_mean_size": null}, "optB88-vdW against rev-vdW-DF2": {"on_each_member's_sign": {"agree": 0, "disagree": 0, "too_close_to_tell": 3}, "on_each_pair's_order": {"agree": 0, "disagree": 0, "too_close_to_tell": 3}, "mean_difference": 0.0, "mean_absolute_difference_as_percent_of_the_mean_size": null, "mean_absolute_difference_in_changes_between_members_as_percent_of_their_mean_size": null}, "RPBE against rev-vdW-DF2": {"on_each_member's_sign": {"agree": 0, "disagree": 0, "too_close_to_tell": 3}, "on_each_pair's_order": {"agree": 0, "disagree": 0, "too_close_to_tell": 3}, "mean_difference": 0.0, "mean_absolute_difference_as_percent_of_the_mean_size": null, "mean_absolute_difference_in_changes_between_members_as_percent_of_their_mean_size": null}}}]}